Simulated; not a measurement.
{"property": "ideal hydrostatic tensile strength", "host": "HfO2", "host_structure": "baddeleyite", "load": "hydrostatic tension", "series": ["Ideal strengths of baddeleyite HfO2", "The ideal strength of crystals in hydrostatic tension"], "definition": "The crystal is expanded, with its atoms relaxed and its shape set so that the stress is the same in every direction. The strain is the mean linear one. The x axis is along [0 1 0]. The ideal strength is the first peak of the true stress against the engineering strain, along a path that keeps the cell's periodicity and the symmetry that the load leaves. It is an upper bound for a crystal with no defects, and real ones usually fail far below it.", "method": "r²SCAN, PBEsol and RPBE each relaxed the crystal and followed its own path, in VASP 6.6.1 (a patched build), in a cell of 12 atoms with 160 k-points and Gaussian smearing of 0.07 eV. All values are from plane waves to 600 eV and the PAW datasets Hf_sv_GW and O_GW_new. Stresses were corrected for the basis's Pulay stress. An optimiser of ours relaxed whatever the load's symmetry leaves free, until what was left should change the stress by about 1% or 0.02 GPa, though a point, even the peak, can be some 6% high where the crystal is about to give way. The highest point was then nudged, within that symmetry, and relaxed again more tightly. A fall of under 2% or 0.03 GPa isn't counted as a peak. The peak is the highest calculated point, so its strain can be off by half a step, and its stress can be about 2% low. HSE06 is a single point at r²SCAN's peak, on 20 k-points. Its stress is the slope of its energy along that path, with r²SCAN's change to the finer mesh added, so it only estimates its own peak. The runs had no spin. r²SCAN's path was tested near its highest stress, and further back if it was unstable there. The test took the phonons by finite displacements (Phonopy), at the 2 wavevectors of a supercell of 24 atoms with 24 k-points, and long waves in every direction from the elastic constants under that stress. It misses instabilities at other wavevectors, and any that has healed by that strain. Wavevectors are in the conventional cell's reciprocal vectors. Gaps are those on the k-mesh. There is no spin–orbit coupling, zero-point motion or temperature.", "known_errors": "Values of this sort haven't been checked against measurements. In a sample of cases, a finer k-mesh with less smearing moved most peaks by under 1%, but several metals' by up to 7%. Where a curve pauses, the mesh can also decide whether that pause counts as the first peak, and so change the value severalfold. Single points in a second code, our DFT code, on the same structures gave most peak stresses within 2%, and all over 1 GPa within 6%. Where PBEsol's peak was estimated in the same way as HSE06's, as a test, it missed that functional's own by 1% at the median, but by over 10% in a few cases.", "doubts": ["Some of these results are doubtful; see the notes after them."], "peak_stress_GPa": {"r2SCAN": 14.6, "PBEsol": 14.4, "RPBE": 7.49, "HSE06": 13.8}, "agreement": "The methods span 7.11 GPa, or 57% of their mean size.", "strain_at_the_peak_percent": {"r2SCAN": 3.0, "PBEsol": 3.0, "RPBE": 1.7}, "how_the_path_ends": {"r2SCAN and PBEsol": "The stress falls steeply or the crystal gives way between the peak and a strain of 3.2%.", "RPBE": "The stress passes through a smooth peak."}, "earlier_instability": "In r²SCAN no tested phonon or long wave is clearly unstable at a strain of 3.0%, where the stress is 100% of its highest.", "peak_stress_over_three_times_the_bulk_modulus_r2SCAN": 0.025, "unstrained_crystal": {"space_group": "P2_1/c (14)", "conventional_cell_to_which_the_indices_refer": {"r2SCAN": {"a_ang": 5.109, "b_ang": 5.18, "c_ang": 5.281, "beta": 99.51}, "PBEsol": {"a_ang": 5.096, "b_ang": 5.178, "c_ang": 5.265, "beta": 99.64}, "RPBE": {"a_ang": 5.199, "b_ang": 5.238, "c_ang": 5.393, "beta": 99.74}}, "three_times_the_bulk_modulus_from_the_elastic_constants_r2SCAN_GPa": 589, "the_same_from_a_parabola_through_the_path's_first_three_points_r2SCAN_GPa": 616, "structure_r2SCAN": {"cell_ang": [[0.0, -5.038, -0.844], [5.18, 0.0, 0.0], [0.0, 0.0, 5.281]], "atoms_ang": ["Hf 0.217 -1.394 0.864", "Hf 2.807 -3.645 0.932", "Hf 4.963 -3.645 3.573", "Hf 2.373 -1.394 3.505", "O 1.741 -0.358 1.747", "O 4.331 -4.680 0.049", "O 3.439 -4.680 2.690", "O 0.849 -0.358 4.387", "O 3.926 -2.256 2.155", "O 1.336 -2.782 -0.359", "O 1.254 -2.782 2.282", "O 3.844 -2.256 4.795"]}}, "path_r2SCAN": {"columns": ["strain_percent", "stress_GPa", "energy_meV_per_atom", "volume_change_percent", "the_Hf–O_bond_that_stretches_most_ang", "gap_eV"], "rows": ["0.0 | 0.0 | 0.0 | 0.0 | 2.231 | 4.55", "0.8 | 4.86 | 4.1 | 2.4 | 2.27 | 4.54", "1.4 | 8.4 | 12.9 | 4.3 | 2.301 | 4.54", "1.7 | 10.0 | 19.0 | 5.2 | 2.321 | 4.55", "2.0 | 11.6 | 26.2 | 6.1 | 2.341 | 4.55", "2.5 | 13.6 | 40.3 | 7.7 | 2.393 | 4.6", "3.0 | 14.6 | 56.4 | 9.3 | 2.485 | 4.7", "3.2 | 12.7 | 64.2 | 10.0 | 2.622 | 4.94"]}, "tests_of_stability_r2SCAN": {"columns": ["strain_percent", "lowest_phonon", "stiffness_of_the_softest_long_wave_GPa"], "rows": ["3.0 | 2.26 THz at Γ | -1.1"]}, "path_PBEsol_strain_percent_and_stress_GPa": "0.0 0.0; 0.8 4.68; 1.4 8.09; 1.7 9.69; 2.0 11.2; 2.5 13.3; 3.0 14.4; 3.2 13.6", "path_RPBE_strain_percent_and_stress_GPa": "0.0 0.01; 0.8 4.22; 1.4 6.7; 1.7 7.49; 2.0 7.26", "at_the_highest_stress_r2SCAN": {"space_group": "P2_1/c (14)", "stresses_xx_yy_zz_yz_xz_xy_GPa_tension_positive": [14.6, 14.6, 14.6, 0.0, 0.0, 0.0], "bonds_in_the_cell_with_their_lengths_unstrained_and_here_ang": ["4 Hf–O: 2.23 to 2.49", "4 Hf–O: 2.24 to 2.31", "4 Hf–O: 2.05 to 2.11", "4 O–O: 2.53 to 2.57", "2 O–O: 2.57 to 2.61", "4 Hf–O: 2.04 to 2.06", "8 Hf–O: 2.14 to 2.16", "4 Hf–O: 2.16 to 2.14"], "structure": {"cell_ang": [[0.0, -5.191, -0.924], [5.288, 0.0, 0.0], [0.0, 0.048, 5.495]], "atoms_ang": ["Hf 0.269 -1.400 0.922", "Hf 2.913 -3.767 0.902", "Hf 5.019 -3.743 3.649", "Hf 2.375 -1.376 3.669", "O 1.690 -0.298 1.927", "O 4.334 -4.869 -0.103", "O 3.598 -4.845 2.644", "O 0.954 -0.274 4.674", "O 4.013 -2.372 2.088", "O 1.370 -2.795 -0.265", "O 1.274 -2.771 2.483", "O 3.918 -2.348 4.836"]}}, "gaps_there_on_HSE06's_mesh_eV": {"HSE06": 5.95, "r2SCAN": 4.85}, "notes_on_the_results": {"doubts": ["The functionals peak at very different strains, so they may not fail in the same way."]}, "run_times": ["r²SCAN relaxation of the crystal, in VASP (12 atoms): 410 s on 32 vCPUs (AMD EPYC).", "r²SCAN relaxations along the path, in VASP, 3 runs (12 atoms): 311 to 1,641 s each on 32 vCPUs (AMD EPYC, Intel Xeon).", "HSE06 single point at the peak, in VASP (12 atoms): 663 s on 32 vCPUs (AMD EPYC).", "r²SCAN single point at the peak, in VASP (12 atoms): 31 s on 32 vCPUs (AMD EPYC).", "r²SCAN phonons and stiffness of the unstrained crystal, in VASP (24 atoms): 1,465 s on 32 vCPUs (Intel Xeon).", "r²SCAN phonons and stiffness of the strained crystal, in VASP (24 atoms): 2,662 s on 32 vCPUs (AMD EPYC).", "PBEsol relaxation of the crystal, in VASP (12 atoms): 222 s on 32 vCPUs (AMD EPYC).", "PBEsol relaxations along the path, in VASP, 2 runs (12 atoms): 908 to 1,331 s each on 32 vCPUs (AMD EPYC).", "RPBE relaxation of the crystal, in VASP (12 atoms): 280 s on 32 vCPUs (AMD EPYC).", "RPBE relaxations along the path, in VASP (12 atoms): 935 s on 32 vCPUs (AMD EPYC)."]}